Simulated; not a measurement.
{"title": "Diffusion of Mo through C49 TiSi₂, as an interstitial", "series": ["Guests in C49 TiSi₂, between the sites", "Mo in silicides, between the sites"], "method": "Plane-wave PAW DFT in our DFT code, in a neutral periodic cell of the ideal crystal, of fixed size, at 0 K, with no zero-point energy or spin–orbit coupling. The learned potential PET-OMat-S 1.0 proposed starting structures, and gives none of the values. r²SCAN relaxed them with quicker settings: a 2×2×2 k-mesh, a smearing of 0.2 eV, coarser grids, larger cores for a host's late metals, and plane waves that fade out around 390 eV. r²SCAN's energies are single points at those structures, on a 5×5×5 mesh (interpolated from a coarser one) with that cutoff at 450 eV and a search for lower electronic and magnetic states, and are extrapolated from a smearing of 0.1 eV to none. PBEsol, RPBE and optB86b-vdW gave single points on the coarse mesh, with spin only where r²SCAN has moments and with those structures stretched to each one's own lattice, and take r²SCAN's correction for the mesh.", "search": "The potential found 24 forms and tried 96 paths between them. r²SCAN then made 21 relaxations, screened the saddles that could matter by single points, and made 8 climbing-image elastic bands, from bent starts. No saddle's vibrations were calculated. The search lets the guest push out a host atom that stays near, but adds no other defect to the ideal crystal. This is diffusion through the perfect lattice, while in a real film grain boundaries are often much faster.", "definitions": "The migration barrier is the highest saddle of the lowest path found on which the guest can travel without end, over the defect's lowest form. The highest saddle over the guest's own element is the solution energy plus the barrier. The guest comes from body-centred cubic Mo. A relaxation volume is by how much the defect would swell the crystal at a fixed shape (which the bulk modulus also assumes), and directions are on the conventional cell's three axes.", "known_errors": "Interstitials' barriers in compounds haven't been checked against measurements. In tests, a final mesh 1.6 times as dense moved 9 barriers by 0.01 eV on average (0.4% of their size, and 0.03 eV at most), and 21 vacancies' formation energies by 0.03 eV on average (1.4% of their size, and 0.13 eV at most). Cells of twice the size moved 14 barriers by 0.09 eV on average (3.0% of their size, and 0.39 eV at most), and 12 vacancies' formation energies by 0.07 eV on average (2.3% of their size, and 0.29 eV at most). VASP in our DFT code's place moved 7 barriers by 0.01 eV on average (0.3% of their size, and 0.02 eV at most), and 4 vacancies' formation energies by 0.01 eV on average (0.3% of their size, and 0.02 eV at most). The search can miss a lower path or form. Of 53 routes that a test searched again, twice as hard and with other potentials, 4 ended with a saddle or a resting form over 0.1 eV lower, and 2 with one that much higher, by up to 23% of the barrier. ", "host": {"name": "C49 TiSi₂", "structure": "ZrSi₂ type (C49)", "space_group": "Cmcm (63)", "r²SCAN lattice constants, Å": [3.527, 13.514, 3.565], "r²SCAN bulk modulus, GPa": 139, "supercell": "120 sites, at least 13.2 Å from their images", "formation energy, eV per atom": {"r²SCAN": -0.55, "PBEsol": -0.67, "RPBE": -0.52, "optB86b-vdW": -0.57}, "r²SCAN mean Bader charges, e": {"Ti": 1.25, "Si": -0.62}, "r²SCAN chemical potentials, in eV from the pure elements'": {"Ti-rich (where Si vacancies cost nothing)": {"Ti": -0.25, "Si": -0.71}, "Si-rich": {"Ti": -1.66, "Si": 0.0}}}, "values": {"migration barrier, eV": {"r²SCAN": 2.13, "PBEsol": 2.06, "RPBE": 2.13, "optB86b-vdW": 2.13}, "solution energy, eV": {"r²SCAN": 3.71, "PBEsol": 3.94, "RPBE": 3.33, "optB86b-vdW": 3.63}, "highest saddle over the guest's own element, eV": {"r²SCAN": 5.84, "PBEsol": 6.0, "RPBE": 5.45, "optB86b-vdW": 5.76}, "directions": "That barrier is for travel along [1 0 0] or any equivalent.", "migration barrier within the (0 1 0) plane or any equivalent, eV": {"r²SCAN": 2.2, "PBEsol": 2.06, "RPBE": 2.13, "optB86b-vdW": 2.15}, "migration barrier in all three dimensions (an upper bound), eV": {"r²SCAN": 3.43, "PBEsol": 3.37, "RPBE": 3.24, "optB86b-vdW": 3.28}, "agreement": "r²SCAN, PBEsol, RPBE and optB86b-vdW put the migration barrier from 2.06 to 2.13 eV, a spread of 3% of r²SCAN's value."}, "rates": {"about": "Each is log₁₀ of a rate in s⁻¹, as ν exp(−E/kT) with that functional's energy. ν is 4.9 THz, the frequency in a sine-shaped well of the limiting hop's r²SCAN height, length and mass. That leaves out the entropy and the number of equivalent hops, which can add two or more decades, and an error of 0.1 eV is 0.75 decades at 400 °C.", "one interstitial's passages over the highest saddle": {"100 °C": {"r²SCAN": -16.1, "PBEsol": -15.1, "RPBE": -16.0, "optB86b-vdW": -16.1}, "400 °C": {"r²SCAN": -3.3, "PBEsol": -2.7, "RPBE": -3.2, "optB86b-vdW": -3.3}, "800 °C": {"r²SCAN": 2.7, "PBEsol": 3.0, "RPBE": 2.7, "optB86b-vdW": 2.7}}}, "the lowest form, in r²SCAN": {"form": "The guest lies off the sites, 1.89 Å from the nearest.", "guest's nearest atoms' distances, Å": {"Si": [2.27, 2.27, 2.27, 2.27, 2.27], "Ti": [2.68, 2.85, 2.85, 2.85, 2.85]}, "guest's Bader charge, e": -1.02, "guest's Bader volume, Å³": 16.4, "guest's moment, μB": 0.0, "relaxation volume, Å³": 32.7, "atoms around the guest (x y z from it, Å)": "Si 2.14 -0.76 0.00; Si -2.14 -0.76 0.00; Si 0.00 2.27 0.00; Si 0.00 -0.83 -2.12; Si 0.00 -0.83 2.12; Ti 0.00 -2.68 0.00; Ti 1.79 1.27 1.82; Ti 1.79 1.27 -1.82; Ti -1.79 1.27 -1.82; Ti -1.79 1.27 1.82"}, "the highest saddle, in r²SCAN": {"on a hop in which": "an atom of Si moves 2.03 Å and the guest moves 1.78 Å", "guest's nearest atoms' distances, Å": {"Si": [2.32, 2.37, 2.38, 2.41, 2.64], "Ti": [2.63, 2.66, 2.82]}, "guest's moment, μB": 0.0, "relaxation volume, Å³": 27.9, "atoms around the guest (x y z from it, Å)": "Si 0.88 0.73 -2.03; Si -0.96 1.38 1.67; Si 0.76 -2.26 0.03; Si 1.14 0.59 2.05; Ti -0.92 -1.51 -1.95; Si 2.58 0.58 0.00; Ti -0.94 -1.45 2.03; Ti 0.85 2.69 0.08; Si -2.51 0.54 -1.65; Si -2.52 -1.88 0.03; Ti 2.54 -1.39 -1.76; Ti 2.57 -1.43 1.82"}, "path": {"about": "Energies here are r²SCAN's with the quicker settings, over form A, which is the lowest with the final ones. These hops can be repeated without end, and each round advances the guest by 3.53 Å along [1 0 0] on average.", "forms": {"A": {"energy, eV": 0.0, "form": "The guest lies off the sites, 1.89 Å from the nearest."}, "B": {"energy, eV": 1.04, "form": "The guest is on a site of Si, 0.47 Å from its centre. An atom of Si (2.3 Å from the guest) lies off the sites, 2.17 Å from an atom of Si."}}, "hops": [{"from": "A", "to": "B", "in which": "an atom of Si moves 2.03 Å and the guest moves 1.78 Å", "top, eV": 2.12}, {"from": "B", "to": "A", "in which": "an atom of Si moves 2.03 Å and the guest moves 1.78 Å", "top, eV": 2.12}]}, "run_times": ["r²SCAN relaxation of the perfect supercell, in our DFT code (120 atoms): 64 s on 16 vCPUs (AMD EPYC).", "r²SCAN single points at the full cutoff, on the fine mesh with a search for lower electronic states, and on the coarse mesh, in our DFT code, 7 runs (120 to 121 atoms): 31 to 45 s each on one H100.", "single points in PBEsol, RPBE, optB86b-vdW, in our DFT code, 2 runs (120 to 121 atoms): 9 to 32 s each on one H100.", "relaxations of a reference crystal or molecule in each functional, in our DFT code, 8 runs (1 to 8 atoms): 5 to 66 s each on 8 vCPUs (AMD EPYC).", "a search for forms and paths with the learned potential PET-OMat-S 1.0, which only proposes structures, 2 runs (121 atoms): 824 to 2,368 s each on 8 vCPUs (AMD EPYC).", "a stretch of the search for the lowest path, which is many r²SCAN relaxations and elastic bands, in our DFT code (121 atoms): 254 s on one H100."]}